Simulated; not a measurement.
{"formula": "Y10Au3As8O10", "space_group": "I4", "property": "Bader charges", "method": {"name": "r²SCAN, with Bader's analysis of the density", "program": "our DFT code", "known_error": "In our tests on over 100 crystals, our DFT code's and VASP's mean charges of an element differed by 0.01 e in the median, and by about 0.3 e at most, in perchlorates, where our DFT code's match a calculation with all the electrons."}, "notes": ["Sites are numbered by element in the order of the structure's list, and are given only where an element's atoms differ by 0.05 e or more.", "A Bader charge is not an oxidation state: in a salt it's usually smaller, and in an alloy it also counts how the atoms share the space.", "Our own script averages the atoms' charges, and gives any maximum of the density on a bond between two like atoms of a non-metal or metalloid to those atoms.", "Electrons between the atoms, as in an electride, count as an atom's unless the density has a maximum there.", "The values leave out spin–orbit coupling."], "structure": {"cell": {"a": 8.975, "c": 14.048}, "sites": [["Y", "2a", 0, 0, 0], ["Y", "2a", 0, 0, 0.3327], ["Y", "8c", 0.0996, 0.2953, 0.4886], ["Y", "8c", 0.0997, 0.2946, 0.844], ["Au", "2a", 0, 0, 0.6914], ["Au", "4b", 0, 0.5, 0.1672], ["As", "8c", 0.0927, 0.7733, 0.1668], ["As", "8c", 0.128, 0.7522, 0.6645], ["O", "4b", 0, 0.5, 0.4162], ["O", "8c", 0.1004, 0.8019, 0.9202], ["O", "8c", 0.1005, 0.8024, 0.4129]], "relaxed_in": "r²SCAN", "starting_structure": "a guess, made by putting other elements into another crystal's structure, and relaxing or resizing it with learned potentials"}, "values": {"mean_charges_e": {"Y": 2.13, "Au": -0.58, "As": -0.64, "O": -1.45}, "charges_of_unlike_sites_e": {"As1": -0.69, "As2": -0.59}, "mean_basin_volumes_Å3": {"Y": 13.8, "Au": 24.7, "As": 25.5, "O": 15.0}}, "ground_state": {"method": "r²SCAN", "program": "our DFT code", "energy_above_hull_meV_per_atom": 1, "magnetic_order": "none"}, "run_times": {"this_property": ["Our DFT code, r²SCAN single point with Bader charges (31 atoms, 200 k-points): 74 s on 16 vCPUs (Intel Xeon)."]}}